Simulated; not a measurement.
{"formula": "TiTa4S8", "space_group": "P6_3/mmc", "property": "magnetic ground state among collinear orders", "method": {"name": "r²SCAN", "program": "dft", "known_error": "On metals with no moment on V to Ni or in an f shell in our tests, it told rightly whether a magnet has a net moment or is an antiferromagnet in 4 of 7, gave moments to 7 of 18 that have no magnetic order, and made weak magnets' moments several times too large. Its competing phases and elements may have used any of our builds. Put on one zero, their energies agreed within 0.13 meV per atom in nine of ten, but about one magnetic run in fifty ended in another state."}, "notes": ["The moments are spins alone, and a site's is that within a sphere whose radius is about 0.4 of its atom's shortest bond.", "The values with spin–orbit coupling rest on a further run, with no atom moved and the spins started along c. All the others leave it out.", "Without a U, r²SCAN can turn an insulating sulfide or selenide with moments into a metal, as r²SCAN did GaV₄S₈ in our tests, though most such metals had no gap in HSE06 either.", "r²SCAN can give a metal moments that are too large, or that the real one lacks, and can choose the wrong order."], "caution": "Some of these results are doubtful; see the notes after them.", "structure": {"cell": {"a": 6.641, "c": 12.47}, "sites": [["Ti", "2a", 0, 0, 0], ["Ta", "2b", 0, 0, 0.25], ["Ta", "6h", 0.4949, 0.9898, 0.25], ["S", "4f", "1/3", "2/3", 0.1227], ["S", "12k", 0.167, 0.334, 0.6243]], "relaxed_in": "r²SCAN", "starting_structure": "a guess, made by putting other elements into another crystal's structure, and relaxing or resizing it with learned potentials"}, "values": {"magnetic_order": "antiferromagnetic", "kind_of_order_is_decided_in_this_method": true, "net_moment_μB_per_formula_unit": 0.0, "site_moments_μB": {"Ti": [0.62, -0.62]}, "with_spin_orbit": {"sizes_of_spin_moments_μB": {"Ti": 0.63}}, "without_it_on_the_same_k_points": {"sizes_of_spin_moments_μB": {"Ti": 0.63}}, "list_of_orders": [{"order": "the ground state's order (spins opposed in all of the Ti–Ti pairs at 6.25 Å and none at 6.64 Å)", "energy_meV_per_magnetic_atom": -3.8}, {"order": "spins opposed in half of the Ti–Ti pairs at 6.25 Å and none at 6.64 Å", "energy_meV_per_magnetic_atom": -0.8}, {"order": "parallel spins", "energy_meV_per_magnetic_atom": 0}, {"order": "spins opposed in all of the Ti–Ti pairs at 6.25 Å and 2/3 at 6.64 Å", "energy_meV_per_magnetic_atom": 1.5}]}, "ground_state": {"method": "r²SCAN", "program": "dft", "energy_above_hull_meV_per_atom": 0}, "notes_on_the_results": {"notes": ["By their coarse meshes of k-points, the list's energies can be several meV off.", "Spins are opposed in all of the Ti–Ti pairs at 6.24 Å and in none at 6.64 Å. The spins form alternating (001) layers, 6.2 Å apart. With its spins parallel, the net moment is 0.67 μB per formula unit, which counts the spin outside the spheres too.", "This is the lowest state found from 14 collinear starts. The list's distances and energies, per Ti, are from rougher runs with fewer k-points, on one structure close to the final one. With the two compared states relaxed and with the full k-points, this state lies 4.4 meV per Ti below parallel spins. The list leaves out further states, from +7.7 up.", "The starting structure's symmetry leaves electrons in a partly filled degenerate level, so strains that split it were tried too, and led to this state. Parallel spins weren't found with the same distortion, so the small difference between the two may hold more than a coupling of the spins.", "A distortion to a lower symmetry shifts atoms by up to 0.01 Å, which is averaged out in the structure that is given."]}}